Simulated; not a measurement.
{"formula": "K5Eu3Cl12", "space_group": "P-62m", "property": "altermagnetism and spin splitting", "method": {"name": "r²SCAN+rVV10", "program": "dft", "known_error": "Its classing of a given order agreed with a second analysis for all 137 antiferromagnets in our tests, so it is as sure as the calculated order and structure."}, "notes": ["These values belong to the calculated collinear order, which may well not be the real one, and another order would have others.", "The remaining notes are on the crystal's structure and ground state.", "r²SCAN puts Eu's filled 4f levels too high, which narrows the gap of a compound of divalent Eu or closes it, and its volume can be 5% too small.", "Without a U, r²SCAN+rVV10 can turn an insulating oxide or halide with moments into a metal."], "caution": "The crystal's structure or ground state is in some doubt; see the notes after the results.", "structure": {"cell": {"a": 12.645, "c": 4.291}, "sites": [["K", "2c", "1/3", "2/3", 0], ["K", "3f", 0.2873, 0, 0], ["Eu", "3g", 0.6695, 0, 0.5], ["Cl", "3f", 0.5294, 0, 0], ["Cl", "3f", 0.8176, 0, 0], ["Cl", "6k", 0.197, 0.4499, 0.5]], "relaxed_in": "r²SCAN+rVV10", "starting_structure": "a guess, made by putting other elements into another crystal's structure, and relaxing or resizing it with learned potentials"}, "values": {"is_altermagnet": false, "largest_spin_moment_within_a_sphere_μB": 6.58}, "ground_state": {"method": "r²SCAN+rVV10", "program": "dft", "energy_above_hull_meV_per_atom": 0, "magnetic_order": "antiferromagnetic", "kind_of_order_is_decided_in_this_method": false}, "notes_on_the_results": {"notes": ["In the calculated order, spins are parallel out to 4.29 Å, and opposed in 2/3 of the Eu–Eu pairs at 7.24 Å and in 1/3 at 7.33 Å. The real crystal's pattern can be another.", "It isn't an altermagnet, since a translation takes one spin's atoms to the other's, which makes the two spins' bands the same at every k-point. None of the orders that were searched is one.", "The remaining notes are on the crystal's structure and ground state.", "The magnetic order is undecided, since the lowest states are too close to rank with confidence.", "r²SCAN+rVV10 can choose the wrong magnetic order in a metal."]}}